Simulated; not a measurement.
{"series": "Adsorption of aniline on α-Al₂O₃(0001)", "what_changes": "how the surface is ended", "about": "These values are gathered from the members' own records, and the series may have further members that aren't given here. A pair of members is compared in the methods that have both. The methods disagree on it if two put it in opposite orders, each by more than any stated margin, and it's otherwise too close to tell if one is within that margin. Signs are counted likewise. A percentage is null where the mean size is within the margin. Agreement between methods doesn't show that they're right.", "quantities": [{"quantity": "adsorption energy, in eV", "methods_and_checks": ["Plane-wave PAW DFT, with one adsorbate in a periodic slab's cell. A learned potential proposed the poses, r²SCAN+rVV10 relaxed the best, and the other functionals took its lowest structure, which they relaxed again on metals and left as it was elsewhere, so another form may be lower in them. Each value is for the lowest structure found in which the adsorbate stays whole, counted from the clean slab and the free adsorbate, and is negative for binding. A member that reacted in every start, or in effect in its lowest structure, is missing. Reactions weren't searched for and no barrier was calculated, so a member with no remark on a lower product may be only metastable too. Members can also differ in their cell, as each one's coverage shows, and unlike surfaces in their slab's thickness and in how fully they're ended."], "members": [{"member": "bare α-Al₂O₃(0001)", "note": "0.7 per nm²; N bonded to the surface's Al at 2.03 Å", "r²SCAN+rVV10": -2.25, "rev-vdW-DF2": -1.99, "RPBE-D3": -1.97, "HSE06-D3": -2.39, "ωB97M-V": -2.32}, {"member": "chlorinated α-Al₂O₃(0001), with 5.1 terminal Cl and 5.1 bridging OH per nm²", "note": "0.7 per nm²; N bonded to the surface's Al at 2.04 Å, hydrogen-bonded; the search also met a lower product of a reaction, at -1.70 eV in r²SCAN+rVV10; its class is unchecked against measurements; its own record has a doubt", "r²SCAN+rVV10": -0.87, "rev-vdW-DF2": -0.74, "RPBE-D3": -0.74, "HSE06-D3": -0.92, "ωB97M-V": -0.96}, {"member": "fluorinated α-Al₂O₃(0001), with 15.3 bridging F per nm²", "note": "0.7 per nm²; no bond to the surface; its class is unchecked against measurements", "r²SCAN+rVV10": -0.51, "rev-vdW-DF2": -0.42, "RPBE-D3": -0.44, "HSE06-D3": -0.57, "ωB97M-V": -0.55}, {"member": "fluorinated α-Al₂O₃(0001), with 5.1 terminal F and 5.1 bridging F per nm²", "note": "0.7 per nm²; N bonded to the surface's Al at 1.99 Å, hydrogen-bonded; its class is unchecked against measurements", "r²SCAN+rVV10": -1.56, "rev-vdW-DF2": -1.34, "RPBE-D3": -1.27, "HSE06-D3": -1.55, "ωB97M-V": -1.62}, {"member": "hydroxylated α-Al₂O₃(0001), with 15.3 bridging OH per nm²", "note": "0.7 per nm²; hydrogen-bonded; its class is unchecked against measurements", "r²SCAN+rVV10": -0.74, "rev-vdW-DF2": -0.65, "RPBE-D3": -0.74, "HSE06-D3": -0.82, "ωB97M-V": -0.78}, {"member": "hydroxylated α-Al₂O₃(0001), with 5.1 terminal OH and 5.1 bridging OH per nm²", "note": "0.7 per nm²; N bonded to the surface's Al at 2.03 Å, hydrogen-bonded, with 1 O–H bond of the slab opened; the search also met a lower product of a reaction, at -1.75 eV in r²SCAN+rVV10; its class is unchecked against measurements", "r²SCAN+rVV10": -1.2, "rev-vdW-DF2": -1.04, "RPBE-D3": -1.09, "HSE06-D3": -1.21, "ωB97M-V": -1.27}], "agreement": {"margin": 0.05, "all methods": {"on_each_member's_sign": {"agree": 6, "disagree": 0}, "on_each_pair's_order": {"agree": 14, "disagree": 0, "too_close_to_tell": 1}}, "rev-vdW-DF2 against r²SCAN+rVV10": {"on_each_member's_sign": {"agree": 6, "disagree": 0}, "on_each_pair's_order": {"agree": 15, "disagree": 0}, "mean_difference": 0.158, "mean_absolute_difference_as_percent_of_the_mean_size": 13.3, "mean_absolute_difference_in_changes_between_members_as_percent_of_their_mean_size": 11.1}, "RPBE-D3 against r²SCAN+rVV10": {"on_each_member's_sign": {"agree": 6, "disagree": 0}, "on_each_pair's_order": {"agree": 14, "disagree": 0, "too_close_to_tell": 1}, "mean_difference": 0.147, "mean_absolute_difference_as_percent_of_the_mean_size": 12.3, "mean_absolute_difference_in_changes_between_members_as_percent_of_their_mean_size": 18.3}, "HSE06-D3 against r²SCAN+rVV10": {"on_each_member's_sign": {"agree": 6, "disagree": 0}, "on_each_pair's_order": {"agree": 15, "disagree": 0}, "mean_difference": -0.055, "mean_absolute_difference_as_percent_of_the_mean_size": 4.9, "mean_absolute_difference_in_changes_between_members_as_percent_of_their_mean_size": 8.4}, "ωB97M-V against r²SCAN+rVV10": {"on_each_member's_sign": {"agree": 6, "disagree": 0}, "on_each_pair's_order": {"agree": 15, "disagree": 0}, "mean_difference": -0.0617, "mean_absolute_difference_as_percent_of_the_mean_size": 5.2, "mean_absolute_difference_in_changes_between_members_as_percent_of_their_mean_size": 3.0}}}]}